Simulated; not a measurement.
{"formula": "Y3AlSi3", "space_group": "Cmcm", "property": "Bader charges", "method": {"name": "r²SCAN, with Bader's analysis of the density", "program": "our DFT code", "known_error": "In our tests on over 100 crystals, our DFT code's and VASP's mean charges of an element differed by 0.01 e in the median, and by about 0.3 e at most, in perchlorates, where our DFT code's match a calculation with all the electrons."}, "notes": ["Sites are numbered by element in the order of the structure's list, and are given only where an element's atoms differ by 0.05 e or more.", "A Bader charge is not an oxidation state: in a salt it's usually smaller, and in an alloy it also counts how the atoms share the space.", "Our own script averages the atoms' charges, and gives any maximum of the density on a bond between two like atoms of a non-metal or metalloid to those atoms.", "Electrons between the atoms, as in an electride, count as an atom's unless the density has a maximum there."], "values": {"mean_charges_e": {"Y": 1.52, "Al": 0.62, "Si": -1.73}, "charges_of_unlike_sites_e": {"Si1": -1.38, "Si2": -1.9}, "mean_basin_volumes_Å3": {"Y": 16.5, "Al": 16.2, "Si": 26.6}}, "structure": {"cell": {"a": 4.123, "b": 10.492, "c": 13.435}, "sites": [["Y", "4c", 0, 0.0075, 0.25], ["Y", "8f", 0, 0.2971, 0.101], ["Al", "4a", 0, 0, 0], ["Si", "4c", 0, 0.724, 0.25], ["Si", "8f", 0, 0.4124, 0.6036]], "relaxed_in": "r²SCAN", "starting_structure": "a guess, made by putting other elements into another crystal's structure, and relaxing or resizing it with learned potentials"}, "ground_state": {"method": "r²SCAN", "program": "our DFT code", "energy_above_hull_meV_per_atom": 0, "magnetic_order": "none"}, "run_times": {"this_property": ["Our DFT code, r²SCAN single point with Bader charges (14 atoms, 324 k-points): 13 s on 16 vCPUs (AMD EPYC)."]}}